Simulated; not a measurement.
{"material": "Pnma Ni₂Si(100) on P2/c LuTaO₄(010)", "family": "metals on semiconductors and insulators", "design": {"substrate": "LuTaO4", "film": "Ni2Si", "fit": 1}, "method": "One abrupt interface between two stoichiometric slabs in vacuum, at 0 K, with the film strained to the substrate. Each crystal was relaxed beforehand in r²SCAN+rVV10 in VASP. The learned potential PET-MAD ranked its faces and endings, and with D3 chose the arrangement, and but for a ferromagnet set the film's thinning and inner displacements and each slab's far face, which DFT holds as they are. r²SCAN+rVV10 in our DFT code (PAW, 480 eV, dipole correction) relaxed up to 6 Å on each side of the interface, and the same atoms of each slab alone, for up to three pairs of endings. The values are those of the pair with the highest work of separation less what its two cuts cost in the potential. Band edges are those of the unstrained bulk crystals in HSE06, plus any spin–orbit shift from r²SCAN in VASP, lined up by the atoms' potentials in each slab's middle, and followed to the interface along any field there.", "check_against_measurements": {"summary": "The barriers were compared with published measurements on 249 pairs, whatever face was measured and with a pair's two barriers related by its measured gap, and were 0.45 eV off for electrons and 0.53 for holes (root mean square), with the largest misses on wide gaps. Their differences between two substrates under one metal beat predicting none, though for electrons only narrowly without the gaps of over 5 eV, but those between two metals on one substrate didn't: they were 0.44 eV off against 0.38, though 70% of those measured at 0.2 eV or more had the right sign. The works were compared with those of 62 pairs, mostly from liquid drops on ceramics or glass and then raised by 28% (the median by which the solid metals' calculated surface energies exceed their liquids' measured surface tensions), and were 0.76 J/m² too high on average, most of all on nitrides, SiC and diamond, and their differences were worse than predicting none (1.04 against 0.54 J/m²). The dipole is unchecked. Where two metals' barriers were calculated to differ by 0.65 eV or more, the measured difference was typically a third of that, so a ranking of metals is the calculation's, and may not hold in real contacts. The 25 electron barriers that were calculated at 0.6 eV or less, with 1.5 eV or more for holes, were 0.5 eV too low on average. About a fifth of the library was added after this comparison: most of its magnets, ordered alloys and semimetals, every crystal of over 24 atoms, and those with Pr, Nd or a noble gas. Eleven electron barriers with those metals, seven of them Cr's, were then 0.77 eV off, or 0.43 without Cr on BN, which was 2.2 eV too low. Three more were stopped unfinished.", "properties": {"electron barrier": {"bar": "missed, with an error in a change of substrate of 0.63 eV, against a bar of 0.40 and 1.31 for predicting no change", "least_change_taken_as_resolved": "0.65 eV"}, "hole barrier": {"bar": "missed, with an error in a change of substrate of 0.80 eV, against a bar of 0.40 and 1.71 for predicting no change", "least_change_taken_as_resolved": "0.8 eV"}}, "failed": {"a barrier's change between two metals on one substrate": "an error of 0.44 eV, against a bar of 0.40 and 0.38 for predicting no change", "work of separation": "an error in a change of 1.04 J/m², against a bar of 0.45 and 0.54 for predicting no change"}}, "known_limit": "Against measurements of liquid metals on crystals with a gap, this method's works of separation did worse than predicting no change. They are those of ideal, clean faces, and can be many times the measured ones, above all on diamond, SiC and nitrides. Where our DFT code holds a lanthanide's 4f shell in the core, it uses pslibrary's PAW files with an added f projector. That projector was set by agreement with VASP, so a repeat in VASP isn't wholly independent. Where a line on other endings gives only their values, their warnings weren't printed. Such an ending may have a field, charge in its bands, next to no gap or rearranged atoms, as about half of those in a test of junctions did.", "warnings": ["The 4f electrons of Lu are held in the core, as for a trivalent atom.", "Nothing tests whether the two crystals would react, or whether this interface could be grown. Other faces, endings or oxygen contents can give very different values."], "substrate": {"formula": "LuTaO4", "space_group": "P2/c", "lattice_lengths_A": [5.021, 5.373, 5.188], "face": "(010)", "cells_in_the_ending": 1, "outer_planes_before_relaxing": "O₂, Lu at 0.8 Å, Ta at 1.2 Å, O₂ at 1.9 Å", "hse06_gap_eV": 5.71, "spin_orbit_coupling_included": true, "bare_ionisation_energy_eV": 8.83, "bare_electron_affinity_eV": 3.13}, "film": {"formula": "Ni2Si", "space_group": "Pnma", "lattice_lengths_A": [4.913, 3.698, 6.996], "face": "(100)", "cells_in_the_ending": 1, "outer_planes_before_relaxing": "Ni, Ni at 0.4 Å, NiSi at 1.1 Å, NiSi at 1.7 Å", "bare_work_function_eV": 4.59}, "fit": "2 cells of Ni₂Si(100) on 2 of LuTaO₄(010), with [001] along [101], in 51.8 Å² and 156 atoms; the film is strained by +3.0% and −2.7% in the plane and +0.2% along its normal", "values": {"electron_barrier_eV": 0.92, "hole_barrier_eV": 4.79, "work_of_separation_J_per_m2": 1.2, "shortest_distance_across_A": 1.9, "interface_dipole_eV": 0.54}, "standard_errors": {}, "definitions": {"electron_barrier_eV": "The substrate's conduction edge less the Fermi level.", "hole_barrier_eV": "The Fermi level less the substrate's valence edge.", "work_of_separation_J_per_m2": "The energy to part the interface into two relaxed slabs, with the film still strained.", "shortest_distance_across_A": "The shortest distance between an atom of the substrate and one of the film.", "interface_dipole_eV": "How far joining raises the film's levels against the substrate's, from where a common vacuum level puts them."}, "search": ["the learned potential PET-MAD, with D3's dispersion, relaxed 30 placings of 3 pairs of endings, and has a work of separation of 1.44 J/m² for this one", "LuTaO₄ ends, before relaxing and in one cell of its face, in O₂, Lu at 0.8 Å, Ta at 1.2 Å, O₂ at 1.9 Å", "Ni₂Si ends, before relaxing and in one cell of its face, in Ni, Ni at 0.4 Å, NiSi at 1.1 Å, NiSi at 1.7 Å"], "other_endings": ["in the same DFT with Ni₂Si ending in Ni, NiSi at 0.7 Å, NiSi at 1.3 Å, Ni at 2.0 Å, which ranks 0.13 J/m² behind: electron barrier 0.68 eV, hole barrier 5.03 eV, dipole +0.99 eV and work of separation 1.01 J/m²", "in the same DFT with Ni₂Si ending in NiSi, NiSi at 0.7 Å, Ni at 1.4 Å, Ni at 1.8 Å, which ranks 0.42 J/m² behind: electron barrier 0.44 eV, hole barrier 5.26 eV, dipole +1.03 eV and work of separation 0.78 J/m²"], "bonding": "shortest distance across 1.90 Å (Ni–O, the film's atom first); contacts within 1.17 times their covalent radii and 0.7 Å of both atoms' shortest: Ni–O 7.7 per nm² at 1.90–1.97 Å, Si–Lu 1.9 per nm² at 3.44 Å", "structure": {"cell_A": [[-4.493, 5.161, 0.0], [-5.549, -5.161, 0.0], [0.0, 0.0, 48.0]], "symbols": "O O Lu Ta O O O O Ta Lu O O O O Lu Ta O O O O Ta Lu O O O O Lu Ta O O O O Ta Lu O O O O Lu Ta O O O O Ta Lu O O O O Lu Ta O O O O Ta Lu O O O O Lu Ta O O O O Ta Lu O O O O Lu Ta O O O O Ta Lu O O O O Lu Ta O O O O Ta Lu O O Ni Si Si Ni Ni Ni Ni Si Si Ni Ni Ni Ni Si Si Ni Ni Ni Ni Si Si Ni Ni Ni Ni Si Si Ni Ni Ni Ni Si Si Ni Ni Ni Ni Si Si Ni Ni Ni Ni Si Si Ni Ni Ni Ni Si Si Ni Ni Ni Ni Si Si Ni Ni Ni", "substrate_atoms": 96, "positions_from_the_learned_potential_A": [[-3.37, 2.39, 7.24], [-1.39, 0.19, 7.24], [-4.63, 3.87, 8.2], [-2.38, 1.29, 8.33], [-8.73, 0.05, 9.09], [-6.6, -2.63, 9.09], [-1.33, -0.03, 9.91], [-3.42, 2.61, 9.91], [-7.66, -1.29, 10.6], [-5.42, -3.87, 10.96], [-6.5, -2.13, 11.78], [-8.83, -0.46, 11.78], [-3.57, 2.11, 12.67], [-1.19, 0.47, 12.67], [-4.62, 3.87, 13.48], [-2.38, 1.29, 13.85], [-8.71, -0.0, 14.57], [-6.62, -2.58, 14.57], [-1.33, 0.0, 15.28], [-3.43, 2.58, 15.28], [-7.66, -1.29, 15.99], [-5.42, -3.87, 16.37], [-6.47, -2.11, 17.18], [-8.85, -0.47, 17.18], [-3.57, 2.11, 18.04], [-1.19, 0.47, 18.04], [-4.62, 3.87, 18.85], [-2.38, 1.29, 19.23], [-8.71, -0.0, 19.94], [-6.62, -2.58, 19.94], [-1.33, 0.0, 20.66], [-3.43, 2.58, 20.66], [-7.66, -1.29, 21.37], [-5.42, -3.87, 21.74], [-6.47, -2.11, 22.56], [-8.85, -0.47, 22.56], [-3.54, 2.11, 23.46], [-1.2, 0.46, 23.48], [-4.62, 3.85, 24.22], [-2.36, 1.3, 24.64], [-8.71, -0.01, 25.35], [-6.63, -2.56, 25.34], [-1.32, 0.01, 26.2], [-3.5, 2.64, 26.12], [-7.67, -1.27, 26.78], [-5.41, -3.87, 27.18], [-6.9, -2.51, 27.94], [-8.42, -0.07, 28.0], [-3.9, -2.77, 7.24], [-6.41, 0.19, 7.24], [-5.16, -1.29, 8.2], [-7.4, 1.29, 8.33], [-3.71, 0.05, 9.09], [-6.07, 2.53, 9.09], [-6.36, -0.03, 9.91], [-3.95, -2.55, 9.91], [-2.64, -1.29, 10.6], [-4.89, 1.29, 10.96], [-5.97, 3.03, 11.78], [-3.81, -0.46, 11.78], [-4.1, -3.05, 12.67], [-6.21, 0.47, 12.67], [-5.15, -1.29, 13.48], [-7.4, 1.29, 13.85], [-3.69, -0.0, 14.57], [-6.09, 2.58, 14.57], [-6.35, 0.0, 15.28], [-3.95, -2.58, 15.28], [-2.64, -1.29, 15.99], [-4.89, 1.29, 16.37], [-5.94, 3.05, 17.18], [-3.83, -0.47, 17.18], [-4.1, -3.05, 18.04], [-6.21, 0.47, 18.04], [-5.15, -1.29, 18.85], [-7.4, 1.29, 19.23], [-3.69, -0.0, 19.94], [-6.09, 2.58, 19.94], [-6.35, 0.0, 20.66], [-3.95, -2.58, 20.66], [-2.64, -1.29, 21.37], [-4.89, 1.29, 21.74], [-5.94, 3.05, 22.56], [-3.83, -0.47, 22.56], [-4.08, -3.04, 23.46], [-6.23, 0.48, 23.47], [-5.16, -1.27, 24.22], [-7.42, 1.29, 24.63], [-3.65, -0.0, 25.35], [-6.13, 2.58, 25.35], [-6.3, -0.04, 26.11], [-3.98, -2.61, 26.14], [-2.64, -1.31, 26.8], [-4.89, 1.29, 27.12], [-6.02, 2.94, 27.99], [-3.87, -0.47, 27.92], [-6.05, 0.98, 40.76], [-3.03, -2.46, 40.65], [-6.68, -1.16, 40.32], [-5.19, -2.88, 40.18], [-8.18, 0.51, 39.58], [-4.71, -0.54, 39.26], [-3.18, -2.3, 38.38], [-6.2, 1.13, 38.44], [-5.35, -2.72, 37.9], [-6.83, -1.0, 37.85], [-8.36, 0.79, 37.08], [-4.47, -0.87, 36.75], [-6.01, 0.94, 36.12], [-2.99, -2.51, 35.92], [-6.62, -1.22, 35.54], [-5.16, -2.93, 35.36], [-8.07, 0.42, 34.66], [-4.76, -0.45, 34.36], [-3.18, -2.28, 33.65], [-6.2, 1.17, 33.48], [-5.34, -2.71, 33.07], [-6.83, -0.99, 32.95], [-8.38, 0.82, 32.22], [-4.51, -0.81, 31.99], [-6.01, 1.02, 31.2], [-2.99, -2.43, 30.81], [-6.64, -1.11, 30.62], [-5.15, -2.84, 30.68], [-8.11, 0.49, 29.83], [-4.6, -0.52, 29.65], [-3.28, 3.56, 40.76], [-0.25, 0.12, 40.65], [-3.91, 1.42, 40.32], [-2.42, -0.29, 40.18], [-5.4, 3.09, 39.58], [-1.94, 2.04, 39.26], [-0.41, 0.28, 38.38], [-3.42, 3.71, 38.44], [-2.58, -0.14, 37.9], [-4.05, 1.58, 37.85], [-5.59, 3.37, 37.08], [-1.69, 1.71, 36.75], [-3.24, 3.52, 36.12], [-0.21, 0.07, 35.92], [-3.85, 1.36, 35.54], [-2.38, -0.35, 35.36], [-5.3, 2.99, 34.66], [-2.0, 2.11, 34.36], [-0.41, 0.3, 33.66], [-3.44, 3.74, 33.49], [-2.57, -0.11, 33.09], [-4.05, 1.59, 32.87], [-5.6, 3.42, 32.23], [-1.69, 1.8, 31.98], [-3.27, 3.61, 31.2], [-0.24, 0.16, 30.61], [-3.9, 1.53, 30.47], [-2.43, -0.21, 30.77], [-5.41, 3.15, 29.82], [-1.79, 2.01, 29.65]], "relaxed_positions_A": [[-3.37, 2.39, 7.24], [-1.39, 0.19, 7.24], [-4.63, 3.87, 8.2], [-2.38, 1.29, 8.33], [-8.73, 0.05, 9.09], [-6.6, -2.63, 9.09], [-1.33, -0.03, 9.91], [-3.42, 2.61, 9.91], [-7.66, -1.29, 10.6], [-5.42, -3.87, 10.96], [-6.5, -2.13, 11.78], [-8.83, -0.46, 11.78], [-3.57, 2.11, 12.67], [-1.19, 0.47, 12.67], [-4.62, 3.87, 13.48], [-2.38, 1.29, 13.85], [-8.71, -0.0, 14.57], [-6.62, -2.58, 14.57], [-1.33, 0.0, 15.28], [-3.43, 2.58, 15.28], [-7.66, -1.29, 15.99], [-5.42, -3.87, 16.37], [-6.47, -2.11, 17.18], [-8.85, -0.47, 17.18], [-3.57, 2.11, 18.04], [-1.19, 0.47, 18.04], [-4.62, 3.87, 18.85], [-2.38, 1.29, 19.23], [-8.71, -0.0, 19.94], [-6.62, -2.58, 19.94], [-1.33, 0.0, 20.66], [-3.43, 2.58, 20.66], [-7.66, -1.29, 21.37], [-5.42, -3.87, 21.74], [-6.47, -2.11, 22.56], [-8.85, -0.47, 22.56], [-3.56, 2.11, 23.42], [-1.18, 0.46, 23.44], [-4.62, 3.85, 24.23], [-2.36, 1.31, 24.6], [-8.71, -0.02, 25.28], [-6.64, -2.53, 25.27], [-1.3, 0.04, 26.12], [-3.52, 2.63, 26.06], [-7.68, -1.27, 26.74], [-5.41, -3.86, 27.13], [-6.92, -2.53, 27.86], [-8.48, -0.09, 27.93], [-3.9, -2.77, 7.24], [-6.41, 0.19, 7.24], [-5.16, -1.29, 8.2], [-7.4, 1.29, 8.33], [-3.71, 0.05, 9.09], [-6.07, 2.53, 9.09], [-6.36, -0.03, 9.91], [-3.95, -2.55, 9.91], [-2.64, -1.29, 10.6], [-4.89, 1.29, 10.96], [-5.97, 3.03, 11.78], [-3.81, -0.46, 11.78], [-4.1, -3.05, 12.67], [-6.21, 0.47, 12.67], [-5.15, -1.29, 13.48], [-7.4, 1.29, 13.85], [-3.69, -0.0, 14.57], [-6.09, 2.58, 14.57], [-6.35, 0.0, 15.28], [-3.95, -2.58, 15.28], [-2.64, -1.29, 15.99], [-4.89, 1.29, 16.37], [-5.94, 3.05, 17.18], [-3.83, -0.47, 17.18], [-4.1, -3.05, 18.04], [-6.21, 0.47, 18.04], [-5.15, -1.29, 18.85], [-7.4, 1.29, 19.23], [-3.69, -0.0, 19.94], [-6.09, 2.58, 19.94], [-6.35, 0.0, 20.66], [-3.95, -2.58, 20.66], [-2.64, -1.29, 21.37], [-4.89, 1.29, 21.74], [-5.94, 3.05, 22.56], [-3.83, -0.47, 22.56], [-4.1, -3.04, 23.42], [-6.21, 0.47, 23.43], [-5.15, -1.27, 24.23], [-7.42, 1.29, 24.6], [-3.65, -0.0, 25.28], [-6.13, 2.6, 25.29], [-6.29, -0.01, 26.08], [-3.99, -2.61, 26.08], [-2.64, -1.29, 26.74], [-4.89, 1.3, 27.1], [-6.02, 2.95, 27.92], [-3.86, -0.45, 27.85], [-6.04, 0.97, 40.78], [-3.01, -2.46, 40.67], [-6.66, -1.16, 40.34], [-5.17, -2.88, 40.2], [-8.16, 0.51, 39.6], [-4.69, -0.54, 39.28], [-3.17, -2.3, 38.4], [-6.18, 1.13, 38.47], [-5.33, -2.73, 37.92], [-6.81, -1.01, 37.88], [-8.34, 0.79, 37.1], [-4.45, -0.87, 36.77], [-5.99, 0.94, 36.14], [-2.97, -2.51, 35.95], [-6.6, -1.22, 35.56], [-5.14, -2.93, 35.38], [-8.02, 0.37, 34.65], [-4.81, -0.38, 34.32], [-3.2, -2.26, 33.72], [-6.24, 1.21, 33.34], [-5.34, -2.7, 33.07], [-6.83, -0.99, 32.85], [-8.43, 0.84, 32.21], [-4.46, -0.86, 31.94], [-6.0, 0.99, 31.1], [-2.99, -2.47, 30.66], [-6.64, -1.15, 30.52], [-5.15, -2.85, 30.65], [-8.1, 0.49, 29.78], [-4.6, -0.57, 29.6], [-3.26, 3.55, 40.78], [-0.23, 0.12, 40.67], [-3.89, 1.42, 40.34], [-2.4, -0.3, 40.2], [-5.38, 3.09, 39.6], [-1.92, 2.04, 39.28], [-0.39, 0.28, 38.4], [-3.4, 3.71, 38.47], [-2.56, -0.15, 37.92], [-4.04, 1.57, 37.88], [-5.57, 3.37, 37.1], [-1.67, 1.71, 36.77], [-3.22, 3.52, 36.14], [-0.2, 0.07, 35.95], [-3.83, 1.36, 35.56], [-2.37, -0.35, 35.38], [-5.25, 2.94, 34.64], [-2.04, 2.18, 34.32], [-0.42, 0.31, 33.72], [-3.47, 3.78, 33.35], [-2.57, -0.1, 33.08], [-4.04, 1.59, 32.76], [-5.66, 3.42, 32.22], [-1.65, 1.76, 31.93], [-3.27, 3.57, 31.11], [-0.24, 0.14, 30.54], [-3.88, 1.49, 30.38], [-2.42, -0.24, 30.73], [-5.36, 3.12, 29.76], [-1.77, 1.92, 29.58]], "largest_force_eV_per_A": 0.038}, "run_times": ["structure search with the learned potential PET-MAD and D3 (156 atoms): 207 s on 16 vCPUs (Intel Xeon).", "r²SCAN+rVV10 potentials and edges of a bulk crystal in our DFT code (12 atoms): 5 s on 16 vCPUs (AMD EPYC).", "HSE06 band edges of a bulk crystal in our DFT code (12 atoms): 39 s on 16 vCPUs (AMD EPYC).", "r²SCAN+rVV10 relaxation of a slab in our DFT code, 4 runs (96 to 156 atoms): 305 to 4,351 s each on 16 vCPUs (AMD EPYC, Intel Xeon).", "r²SCAN+rVV10 single point of a slab in our DFT code, 4 runs (96 to 156 atoms): 295 to 7,008 s each on 16 vCPUs (AMD EPYC, Intel Xeon).", "r²SCAN+rVV10 relaxation of a slab in our DFT code, 3 runs (60 atoms): 42 to 105 s each on 16 vCPUs (AMD EPYC, Intel Xeon).", "r²SCAN+rVV10 single point of a slab in our DFT code, 3 runs (60 atoms): 56 to 115 s each on 16 vCPUs (AMD EPYC, Intel Xeon)."]}